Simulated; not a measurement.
{"material": "Cmcm ZrSi₂(010) on P6₃/mmc YCuO₂(10-10)", "family": "metals on semiconductors and insulators", "design": {"substrate": "YCuO2", "film": "ZrSi2", "fit": 1}, "method": "One abrupt interface between two stoichiometric slabs in vacuum, at 0 K, with the film strained to the substrate. Indices are on the axes of each space group's standard setting. Each crystal was relaxed beforehand in r²SCAN+rVV10 in VASP. The learned potential PET-MAD ranked its faces and endings, and with D3 chose the arrangement, and but for magnetic metals and some other magnets set the film's thinning and inner displacements and each slab's far face, which DFT holds as they are. r²SCAN+rVV10 in our DFT code (PAW, 480 eV, dipole correction) relaxed up to 6 Å on each side of the interface, and the same atoms of each slab alone, for up to three pairs of endings. The values are those of the pair with the highest work of separation less the cost of its two cuts, which is the potential's less what the bare slabs gain in DFT. Band edges are those of the unstrained bulk crystals in HSE06, plus any spin–orbit shift from r²SCAN in VASP, lined up by the atoms' potentials in each slab's middle, and followed to the interface along any field there.", "check_against_measurements": {"summary": "The barriers were compared with published measurements on 249 pairs, whatever face was measured and with a pair's two barriers related by its measured gap, and were 0.45 eV off for electrons and 0.53 for holes (root mean square), with the largest misses on wide gaps. Their differences between two substrates under one metal beat predicting none, though for electrons only narrowly without the gaps of over 5 eV, but those between two metals on one substrate didn't: they were 0.44 eV off against 0.38, though 70% of those measured at 0.2 eV or more had the right sign. The works were compared with those of 62 pairs, mostly from liquid drops on ceramics or glass and then raised by 28% (the median by which the solid metals' calculated surface energies exceed their liquids' measured surface tensions), and were 0.76 J/m² too high on average, most of all on nitrides, SiC and diamond, and their differences were worse than predicting none (1.04 against 0.54 J/m²). The dipole is unchecked. Where two metals' barriers were calculated to differ by 0.65 eV or more, the measured difference was typically a third of that, so a ranking of metals is the calculation's, and may not hold in real contacts. The 25 electron barriers that were calculated at 0.6 eV or less, with 1.5 eV or more for holes, were 0.5 eV too low on average. About a fifth of the library was added after this comparison: most of its magnets, ordered alloys and semimetals, every crystal of over 24 atoms, and those with Pr, Nd or a noble gas. Eleven electron barriers with those metals, seven of them Cr's, were then 0.77 eV off, or 0.43 without Cr on BN, which was 2.2 eV too low. Three more were stopped unfinished.", "properties": {"electron barrier": {"bar": "missed, with an error in a change of substrate of 0.63 eV, against a bar of 0.40 and 1.31 for predicting no change", "least_change_taken_as_resolved": "0.65 eV"}, "hole barrier": {"bar": "missed, with an error in a change of substrate of 0.80 eV, against a bar of 0.40 and 1.71 for predicting no change", "least_change_taken_as_resolved": "0.8 eV"}}, "failed": {"a barrier's change between two metals on one substrate": "an error of 0.44 eV, against a bar of 0.40 and 0.38 for predicting no change", "work of separation": "an error in a change of 1.04 J/m², against a bar of 0.45 and 0.54 for predicting no change"}}, "known_limit": "Against measurements of liquid metals on crystals with a gap, this method's works of separation did worse than predicting no change. They are those of ideal, clean faces, and can be many times the measured ones, above all on diamond, SiC and nitrides.", "warnings": ["Nothing tests how far the two crystals would react in time, or whether this interface could be grown. Other faces, endings or oxygen contents can give very different values."], "substrate": {"formula": "YCuO2", "space_group": "P6_3/mmc", "lattice_lengths_A": [3.519, 3.519, 11.347], "face": "(10-10)", "cells_in_the_ending": 1, "outer_planes_before_relaxing": "CuO₂, Y₂ at 1.0 Å, CuO₂ at 2.0 Å", "on_the_relaxed_bare_face": "each element's outermost atom lies at a depth of 0.0 Å for O, 0.0 Å for Cu and 0.9 Å for Y", "hse06_gap_eV": 3.93, "r2scan_rvv10_gap_without_spin_orbit_coupling_eV": 2.94, "spin_orbit_coupling_included": true, "bare_ionisation_energy_eV": 5.76, "bare_electron_affinity_eV": 1.83}, "film": {"formula": "ZrSi2", "space_group": "Cmcm", "lattice_lengths_A": [3.682, 14.811, 3.664], "face": "(010)", "cells_in_the_ending": 1, "outer_planes_before_relaxing": "Zr, Si at 0.8 Å, Si at 2.3 Å", "on_the_relaxed_bare_face": "each element's outermost atom lies at a depth of 0.0 Å for Zr and 0.3 Å for Si", "note": "The lattice lengths are the unstrained crystal's, and the bare levels the strained film's.", "bare_work_function_eV": 3.45}, "fit": "3 cells of ZrSi₂(010) on 1 of YCuO₂(10-10), with [001] along [1-210], in 39.9 Å² and 84 atoms; the film is strained by +2.7% and −4.0% in the plane and +0.5% along its normal", "values": {"electron_barrier_eV": 1.51, "hole_barrier_eV": 2.42, "work_of_separation_J_per_m2": 2.17, "shortest_distance_across_A": 2.08, "interface_dipole_eV": 0.11}, "standard_errors": {}, "definitions": {"electron_barrier_eV": "The substrate's conduction edge less the Fermi level.", "hole_barrier_eV": "The Fermi level less the substrate's valence edge.", "work_of_separation_J_per_m2": "The energy to part the interface into two relaxed slabs, with the film still strained.", "shortest_distance_across_A": "The shortest distance between an atom of the substrate and one of the film.", "interface_dipole_eV": "How far joining raises the film's levels against the substrate's, from where a common vacuum level puts them."}, "search": ["the learned potential PET-MAD, with D3's dispersion, relaxed 30 placings of 3 pairs of endings, and has a work of separation of 2.24 J/m² for this one", "YCuO₂ ends, before relaxing and in one cell of its face, in CuO₂, Y₂ at 1.0 Å, CuO₂ at 2.0 Å", "ZrSi₂ ends, before relaxing and in one cell of its face, in Zr, Si at 0.8 Å, Si at 2.3 Å"], "other_endings": ["in the same DFT with ZrSi₂ ending in Si₂, Zr at 2.1 Å, Si at 2.9 Å, which ranks 0.39 J/m² behind: electron barrier 1.31 eV, hole barrier 2.62 eV, dipole +2.31 eV and work of separation 1.76 J/m², with a bare work function of 5.45 eV for ZrSi₂ and Si–O nearest across (its joined cell's furthest atom, of Cu, moved 0.43 Å)", "in the same DFT with ZrSi₂ ending in Si, Zr at 0.8 Å, Si₂ at 2.9 Å, which ranks 0.59 J/m² behind: electron barrier 1.79 eV, hole barrier 2.14 eV, dipole +0.70 eV and work of separation 1.44 J/m², with a bare work function of 4.32 eV for ZrSi₂ and Si–O nearest across (its joined cell's furthest atom, of Cu, moved 0.90 Å)"], "bonding": "shortest distance across 2.08 Å (Zr–O, the film's atom first); contacts within 1.17 times their covalent radii and 0.7 Å of both atoms' shortest: Zr–O 5.0 per nm² at 2.08 Å, Si–Y 5.0 per nm² at 3.16 Å, Zr–Cu 2.5 per nm² at 3.52 Å", "structure": {"cell_A": [[3.519, 0.0, 0.0], [0.0, 11.347, 0.0], [0.0, 0.0, 44.8]], "symbols": "Cu O O Y Y Cu O O Cu O O Y Y Cu O O Cu O O Y Y Cu O O Cu O O Y Y Cu O O Cu O O Y Y Cu O O Cu O O Y Y Cu O O Si Si Zr Si Si Zr Si Si Zr Si Si Zr Si Si Zr Si Si Zr Si Si Zr Si Si Zr Si Si Zr Si Si Zr Si Si Zr Si Si Zr", "substrate_atoms": 48, "positions_from_the_learned_potential_A": [[0.0, 2.83, 6.7], [0.0, 1.03, 6.67], [3.51, 4.64, 6.67], [1.76, 0.18, 7.6], [1.76, 5.49, 7.6], [0.0, 8.51, 8.66], [0.0, 10.32, 8.57], [3.52, 6.7, 8.57], [1.76, 2.84, 9.62], [1.76, 1.03, 9.63], [1.76, 4.65, 9.63], [0.0, 11.31, 10.62], [3.52, 5.71, 10.62], [1.76, 8.51, 11.64], [1.76, 10.32, 11.64], [1.76, 6.7, 11.64], [0.0, 2.84, 12.65], [0.0, 1.02, 12.65], [0.0, 4.65, 12.65], [1.76, 0.0, 13.67], [1.76, 5.67, 13.67], [3.52, 8.51, 14.68], [3.52, 10.32, 14.68], [3.52, 6.7, 14.68], [1.76, 2.84, 15.7], [1.76, 1.02, 15.7], [1.76, 4.65, 15.7], [0.0, 0.0, 16.72], [0.0, 5.67, 16.72], [1.76, 8.51, 17.73], [1.76, 10.32, 17.73], [1.76, 6.7, 17.73], [3.52, 2.84, 18.75], [3.52, 1.02, 18.78], [3.52, 4.66, 18.78], [1.76, 11.31, 19.74], [1.76, 5.71, 19.74], [0.0, 8.51, 21.01], [3.52, 10.34, 20.88], [3.52, 6.68, 20.87], [1.76, 2.84, 22.01], [1.76, 1.07, 21.73], [1.76, 4.61, 21.74], [3.52, 0.2, 22.8], [3.52, 5.48, 22.8], [1.76, 8.52, 23.16], [1.76, 10.31, 23.52], [1.76, 6.72, 23.52], [1.76, 4.74, 38.13], [0.0, 6.64, 38.09], [0.0, 4.74, 35.92], [1.76, 6.63, 35.21], [0.0, 2.85, 33.61], [1.76, 4.74, 32.83], [1.76, 2.85, 30.7], [0.0, 4.75, 30.66], [0.0, 6.57, 28.56], [1.76, 4.69, 27.59], [3.52, 4.74, 25.94], [1.76, 2.85, 25.39], [1.76, 0.96, 38.13], [0.0, 2.86, 38.09], [0.0, 0.96, 35.92], [1.76, 2.85, 35.21], [0.0, 10.42, 33.61], [1.76, 0.96, 32.83], [1.76, 10.42, 30.7], [0.0, 0.96, 30.66], [3.52, 2.85, 28.53], [1.76, 1.01, 27.58], [3.52, 0.96, 25.93], [1.76, 10.35, 25.6], [1.76, 8.52, 38.13], [0.0, 10.42, 38.09], [0.0, 8.52, 35.92], [1.76, 10.41, 35.21], [0.0, 6.64, 33.61], [1.76, 8.53, 32.83], [1.76, 6.64, 30.7], [0.0, 8.53, 30.66], [0.0, 10.48, 28.56], [1.76, 8.52, 27.92], [3.52, 8.52, 26.34], [1.76, 6.69, 25.6]], "relaxed_positions_A": [[0.0, 2.83, 6.7], [0.0, 1.03, 6.67], [3.51, 4.64, 6.67], [1.76, 0.18, 7.6], [1.76, 5.49, 7.6], [0.0, 8.51, 8.66], [0.0, 10.32, 8.57], [3.52, 6.7, 8.57], [1.76, 2.84, 9.62], [1.76, 1.03, 9.63], [1.76, 4.65, 9.63], [0.0, 11.31, 10.62], [3.52, 5.71, 10.62], [1.76, 8.51, 11.64], [1.76, 10.32, 11.64], [1.76, 6.7, 11.64], [0.0, 2.84, 12.65], [0.0, 1.02, 12.65], [0.0, 4.65, 12.65], [1.76, 0.0, 13.67], [1.76, 5.67, 13.67], [3.52, 8.51, 14.68], [3.52, 10.32, 14.68], [3.52, 6.7, 14.68], [1.76, 2.84, 15.7], [1.76, 1.02, 15.7], [1.76, 4.65, 15.7], [0.0, 0.0, 16.72], [0.0, 5.67, 16.72], [1.76, 8.51, 17.73], [1.76, 10.32, 17.73], [1.76, 6.7, 17.73], [3.52, 2.84, 18.74], [3.52, 1.02, 18.76], [3.52, 4.66, 18.76], [1.76, 11.3, 19.77], [1.76, 5.73, 19.77], [-0.0, 8.51, 20.97], [3.52, 10.33, 20.86], [3.52, 6.69, 20.86], [1.76, 2.84, 21.91], [1.76, 1.07, 21.71], [1.76, 4.62, 21.71], [3.52, 0.25, 22.82], [3.52, 5.44, 22.82], [1.76, 8.52, 23.21], [1.76, 10.31, 23.49], [1.76, 6.72, 23.49], [1.76, 4.73, 38.15], [-0.0, 6.63, 38.12], [-0.0, 4.73, 35.94], [1.76, 6.62, 35.23], [-0.0, 2.84, 33.64], [1.76, 4.73, 32.85], [1.76, 2.84, 30.72], [-0.0, 4.74, 30.68], [-0.0, 6.59, 28.58], [1.76, 4.71, 27.6], [3.52, 4.75, 25.9], [1.76, 2.84, 25.43], [1.76, 0.95, 38.15], [-0.0, 2.85, 38.12], [-0.0, 0.95, 35.94], [1.76, 2.84, 35.23], [-0.0, 10.41, 33.64], [1.76, 0.95, 32.85], [1.76, 10.41, 30.72], [-0.0, 0.95, 30.68], [3.52, 2.84, 28.55], [1.76, 0.97, 27.6], [3.52, 0.94, 25.9], [1.76, 10.34, 25.57], [1.76, 8.51, 38.15], [-0.0, 10.41, 38.12], [-0.0, 8.51, 35.94], [1.76, 10.4, 35.23], [-0.0, 6.63, 33.64], [1.76, 8.52, 32.85], [1.76, 6.63, 30.72], [-0.0, 8.52, 30.68], [-0.0, 10.45, 28.58], [1.76, 8.52, 27.97], [3.52, 8.52, 26.38], [1.76, 6.7, 25.57]], "largest_force_eV_per_A": 0.05}, "run_times": ["structure search with the learned potential PET-MAD and D3 (84 atoms): 180 s on 16 vCPUs (AMD EPYC).", "r²SCAN+rVV10 potentials and edges of a bulk crystal in our DFT code (8 atoms): 6 s on 16 vCPUs (AMD EPYC).", "HSE06 band edges of a bulk crystal in our DFT code (8 atoms): 12 s on 16 vCPUs (AMD EPYC).", "r²SCAN+rVV10 relaxation of a slab in our DFT code, 7 runs (36 to 84 atoms): 30 to 480 s each on 16 vCPUs (AMD EPYC).", "r²SCAN+rVV10 single point of a slab in our DFT code, 7 runs (36 to 84 atoms): 16 to 575 s each on 16 vCPUs (AMD EPYC, Intel Xeon)."]}